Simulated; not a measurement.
{"series": "Selective deposition: HfCl₄ [hafnium tetrachloride] on a layer of Si(nPr)(OMe)₃ [trimethoxy(propyl)silane] on each surface", "what_changes": "the surface", "about": "These values are gathered from the members' own records, and the series may have further members that aren't given here. A pair of members is compared in the methods that have both. The methods disagree on it if two put it in opposite orders, each by more than any stated margin, and it's otherwise too close to tell if one is within that margin. Signs are counted likewise. A percentage is null where the mean size is within the margin. Agreement between methods doesn't show that they're right.", "quantities": [{"quantity": "the whole precursor's adsorption energy on the full layer, in eV", "methods_and_checks": ["Plane-wave PAW DFT on slabs in the DFT code. Learned potentials proposed the structures, r²SCAN+rVV10 converged them, and any other method is a single point on those. Energies have no zero-point terms. Each member has the fastest of its searched reactions, by transition-state theory at 250 °C and 10 Pa, so the sort can change along the series. A product can fall back until its by-product leaves, or until a further step uses it up, which is assumed to take a second. An H atom that splits off an arriving molecule on a metal is assumed not to return. The layer is one packing in a small periodic cell, on an ideal slab, and a missing molecule repeats in every cell. A real layer has a range of gaps, and boundaries and dirt, and can spread aside to make room. A co-reactant can also change it, as by hydrolysing a silane's remaining ligands. So these numbers don't say whether a real film grows. No barrier in a layer has been checked against a measurement. Forty cases on layers were searched again, from another seed and with twice the effort. In r²SCAN+rVV10, 76 bound states moved by 0.06 eV on average (5% of the binding), and three were lower by 0.2 to 0.9 eV. 126 reactions' tops moved by 0.15 eV (13% of their mean distance from the gas's level): 12 were lower by 0.2 to 1.3 eV, and 14 higher by 0.2 to 1.0. So the fastest rate at 250 °C moved over a hundredfold on 17 of 75 faces. Both searches share their potentials and their rules for sites, and can miss the same path. These are calculated steps on ideal slabs, and no forecast of whether or where a film grows, even where the methods agree. A rule that we built on such steps called 22 of 50 published cases of selective deposition rightly (44%), where always saying “no selectivity” gets 25."], "members": [{"member": "TiN(111), with a full layer of O in the places of the next N, and H on one O in three", "note": "Our oxidised TiN ends in a closed, ordered layer, in which each O is bonded to three Ti, with no terminal OH or open Ti. In r²SCAN+rVV10 at 250 °C, eight inhibitors reacted 3 to 26 decades more slowly on it than on our amorphous TiO₂, so a real, disordered oxide on TiN may be far more reactive.", "r²SCAN+rVV10": -0.62, "rev-vdW-DF2": -0.49, "optB88-vdW": -0.76}, {"member": "amorphous HfO₂ with 6.7 OH per nm²", "note": "It binds more strongly beyond a barrier to its entry.", "r²SCAN+rVV10": -1.09, "rev-vdW-DF2": -0.86, "optB88-vdW": -1.16, "HSE06-D3(BJ)": -1.1, "ωB97M-V": -1.3}, {"member": "amorphous SiO₂ with 4.1 OH per nm²", "r²SCAN+rVV10": -0.94, "rev-vdW-DF2": -0.78, "optB88-vdW": -1.01, "HSE06-D3(BJ)": -0.94, "ωB97M-V": -1.05}, {"member": "amorphous Ta₂O₅ with 4.7 OH per nm²", "r²SCAN+rVV10": -1.43, "rev-vdW-DF2": -1.26, "optB88-vdW": -1.49, "HSE06-D3(BJ)": -1.64, "ωB97M-V": -1.49}, {"member": "amorphous TiO₂ with 4.1 OH per nm²", "note": "It binds more strongly beyond a barrier to its entry.", "r²SCAN+rVV10": -1.51, "rev-vdW-DF2": -1.22, "optB88-vdW": -1.46, "HSE06-D3(BJ)": -1.48, "ωB97M-V": -1.67}, {"member": "amorphous WO₃ with 4.1 OH per nm² (a model of tungsten's native oxide)", "r²SCAN+rVV10": -0.99, "rev-vdW-DF2": -0.73, "optB88-vdW": -1.01, "HSE06-D3(BJ)": -0.98, "ωB97M-V": -1.1}, {"member": "bare C54-TiSi₂(001)", "r²SCAN+rVV10": -1.35, "rev-vdW-DF2": -1.21, "optB88-vdW": -1.4}, {"member": "bare Co(0001)", "r²SCAN+rVV10": -2.34, "rev-vdW-DF2": -2.14, "optB88-vdW": -2.51}, {"member": "bare Mo(110)", "note": "It binds more strongly beyond a barrier to its entry.", "r²SCAN+rVV10": -0.49, "rev-vdW-DF2": -0.43, "optB88-vdW": -0.62}, {"member": "bare Pt(111)", "r²SCAN+rVV10": -1.38, "rev-vdW-DF2": -1.13, "optB88-vdW": -1.37}, {"member": "bare Ru(0001)", "r²SCAN+rVV10": -0.97, "rev-vdW-DF2": -0.76, "optB88-vdW": -1.04}, {"member": "bare W(110)", "r²SCAN+rVV10": -1.98, "rev-vdW-DF2": -1.68, "optB88-vdW": -1.96}, {"member": "hydroxylated monoclinic ZrO₂(-111), with 4.5 bridging OH per nm²", "r²SCAN+rVV10": -0.42, "rev-vdW-DF2": -0.32, "HSE06-D3(BJ)": -0.56}, {"member": "wurtzite CoO(0001) with 5.7 bridging OH per nm² (a model of cobalt's native oxide)", "note": "On the cobalt oxide, rev-vdW-DF2 and optB88-vdW nearly close the slab's gap (to 0.1 and 0.2 eV, against 0.9 in r²SCAN+rVV10 and 2.6 in HSE06-D3(BJ)), so their values there deserve less trust. For two layers' loss by heat they put the products 0.4 to 1.1 eV (18 to 36%) below r²SCAN+rVV10's, where HSE06-D3(BJ) put them 0.3 eV above.", "r²SCAN+rVV10": -1.19, "rev-vdW-DF2": -0.99, "optB88-vdW": -1.26, "HSE06-D3(BJ)": -1.17}]}, {"quantity": "the energy of the fastest reaction's top on the full layer, from the reactants, in eV"}, {"quantity": "the whole precursor's adsorption energy on the layer with one molecule missing, in eV", "methods_and_checks": ["Plane-wave PAW DFT on slabs in the DFT code. Learned potentials proposed the structures, r²SCAN+rVV10 converged them, and any other method is a single point on those. Energies have no zero-point terms. Each member has the fastest of its searched reactions, by transition-state theory at 250 °C and 10 Pa, so the sort can change along the series. A product can fall back until its by-product leaves, or until a further step uses it up, which is assumed to take a second. An H atom that splits off an arriving molecule on a metal is assumed not to return. The layer is one packing in a small periodic cell, on an ideal slab, and a missing molecule repeats in every cell. A real layer has a range of gaps, and boundaries and dirt, and can spread aside to make room. A co-reactant can also change it, as by hydrolysing a silane's remaining ligands. So these numbers don't say whether a real film grows. No barrier in a layer has been checked against a measurement. Forty cases on layers were searched again, from another seed and with twice the effort. In r²SCAN+rVV10, 76 bound states moved by 0.06 eV on average (5% of the binding), and three were lower by 0.2 to 0.9 eV. 126 reactions' tops moved by 0.15 eV (13% of their mean distance from the gas's level): 12 were lower by 0.2 to 1.3 eV, and 14 higher by 0.2 to 1.0. So the fastest rate at 250 °C moved over a hundredfold on 17 of 75 faces. Both searches share their potentials and their rules for sites, and can miss the same path. These are calculated steps on ideal slabs, and no forecast of whether or where a film grows, even where the methods agree. A rule that we built on such steps called 22 of 50 published cases of selective deposition rightly (44%), where always saying “no selectivity” gets 25."], "members": [{"member": "TiN(111), with a full layer of O in the places of the next N, and H on one O in three", "note": "Our oxidised TiN ends in a closed, ordered layer, in which each O is bonded to three Ti, with no terminal OH or open Ti. In r²SCAN+rVV10 at 250 °C, eight inhibitors reacted 3 to 26 decades more slowly on it than on our amorphous TiO₂, so a real, disordered oxide on TiN may be far more reactive.", "r²SCAN+rVV10": -1.57, "rev-vdW-DF2": -1.3, "optB88-vdW": -1.59}, {"member": "amorphous HfO₂ with 6.7 OH per nm²", "r²SCAN+rVV10": -1.71, "rev-vdW-DF2": -1.47, "optB88-vdW": -1.79, "HSE06-D3(BJ)": -1.97, "ωB97M-V": -1.86}, {"member": "amorphous SiO₂ with 4.1 OH per nm²", "r²SCAN+rVV10": -1.26, "rev-vdW-DF2": -1.04, "optB88-vdW": -1.33, "HSE06-D3(BJ)": -1.35, "ωB97M-V": -1.37}, {"member": "amorphous Ta₂O₅ with 4.7 OH per nm²", "r²SCAN+rVV10": -1.85, "rev-vdW-DF2": -1.53, "optB88-vdW": -1.75, "HSE06-D3(BJ)": -1.94, "ωB97M-V": -1.94}, {"member": "amorphous TiO₂ with 4.1 OH per nm²", "r²SCAN+rVV10": -1.82, "rev-vdW-DF2": -1.5, "optB88-vdW": -1.79, "HSE06-D3(BJ)": -2.09, "ωB97M-V": -2.0}, {"member": "amorphous WO₃ with 4.1 OH per nm² (a model of tungsten's native oxide)", "r²SCAN+rVV10": -1.59, "rev-vdW-DF2": -1.3, "optB88-vdW": -1.59, "HSE06-D3(BJ)": -1.62, "ωB97M-V": -1.73}, {"member": "bare C54-TiSi₂(001)", "r²SCAN+rVV10": -3.91, "rev-vdW-DF2": -3.65, "optB88-vdW": -3.74}, {"member": "bare Co(0001)", "r²SCAN+rVV10": -2.35, "rev-vdW-DF2": -2.11, "optB88-vdW": -2.2}, {"member": "bare Mo(110)", "note": "It binds more strongly beyond a barrier to its entry.", "r²SCAN+rVV10": -2.78, "rev-vdW-DF2": -2.39, "optB88-vdW": -2.43}, {"member": "bare Pt(111)", "r²SCAN+rVV10": -2.64, "rev-vdW-DF2": -2.13, "optB88-vdW": -2.26}, {"member": "bare Ru(0001)", "r²SCAN+rVV10": -3.3, "rev-vdW-DF2": -2.76, "optB88-vdW": -2.84}, {"member": "bare W(110)", "r²SCAN+rVV10": -2.69, "rev-vdW-DF2": -2.34, "optB88-vdW": -2.39}, {"member": "hydroxylated monoclinic ZrO₂(-111), with 4.5 bridging OH per nm²", "r²SCAN+rVV10": -3.21, "rev-vdW-DF2": -2.72, "optB88-vdW": -3.04, "HSE06-D3(BJ)": -3.56, "ωB97M-V": -3.52}, {"member": "wurtzite CoO(0001) with 5.7 bridging OH per nm² (a model of cobalt's native oxide)", "note": "On the cobalt oxide, rev-vdW-DF2 and optB88-vdW nearly close the slab's gap (to 0.1 and 0.2 eV, against 0.9 in r²SCAN+rVV10 and 2.6 in HSE06-D3(BJ)), so their values there deserve less trust. For two layers' loss by heat they put the products 0.4 to 1.1 eV (18 to 36%) below r²SCAN+rVV10's, where HSE06-D3(BJ) put them 0.3 eV above.", "r²SCAN+rVV10": -3.38, "rev-vdW-DF2": -2.87, "optB88-vdW": -3.2, "HSE06-D3(BJ)": -3.54}]}, {"quantity": "the energy of the fastest reaction's top on the layer with one molecule missing, from the reactants, in eV"}]}